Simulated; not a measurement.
{"formula": "BaPbO2", "space_group": "P2_1/c", "property": "effective masses", "method": {"name": "r²SCAN without spin–orbit coupling or phonons, as the bare bands' conductivity masses, averaged over each edge's carriers at 300 K", "program": "The DFT code and BoltzTraP2 26.3.1", "known_error": "In our tests against HSE06 with spin–orbit coupling, r²SCAN's mean masses were 8% off for the electrons of 12 semiconductors and 13% off for the holes of nine, which were mostly too light."}, "notes": ["A carrier's mass is the harmonic mean over directions.", "The distance to the next band is the least at one k-point, among the states within 0.1 eV of the edge.", "Spin–orbit coupling on its heavy atoms can change the masses markedly.", "Coordinates of k are in the reciprocal axes of the conventional cell.", "The remaining notes are on the crystal's structure and ground state.", "The gap in r²SCAN is typically 20 to 30% too narrow, by our tests."], "caution": "The crystal's structure or ground state is in some doubt; see the notes after the results.", "values": {"electron_mass_mₑ": 0.45, "electron_masses_by_direction_mₑ": {"at 4° from c": 0.3, "along b": 0.32, "at 4° from the normal to the bc plane": 3.5}, "electron_density_of_states_mass_mₑ": 1.0, "effective_density_of_conduction_states_at_300_K_per_cm3": 2.6e+19, "conduction_bottom_at": "near k = (0.02, 0, −0.35)", "distance_to_the_next_conduction_band_eV": 0.5, "hole_mass_mₑ": 0.77, "hole_masses_by_direction_mₑ": {"at 2° from a": 0.37, "along b": 1.1, "at 2° from the normal to the ab plane": 3.3}, "hole_density_of_states_mass_mₑ": 1.8, "effective_density_of_valence_states_at_300_K_per_cm3": 6e+19, "valence_top_at": "near k = (0.5, 0, −0.33)", "distance_to_the_next_valence_band_eV": 0.0}, "structure": {"cell": {"a": 5.33, "b": 11.065, "c": 5.489, "beta": 91.97}, "sites": [["Ba", "4e", 0.0127, 0.1273, 0.2529], ["Pb", "4e", 0.4963, 0.6278, 0.7422], ["O", "4e", 0.0872, 0.1249, 0.7442], ["O", "4e", 0.4759, 0.6769, 0.1369]], "relaxed_in": "r²SCAN", "starting_structure": "a guess, made by putting other elements into another crystal's structure, and relaxing or resizing it with learned potentials"}, "ground_state": {"method": "r²SCAN", "program": "dft", "energy_above_hull_meV_per_atom": 33, "magnetic_order": "none"}, "notes_on_the_results": {"notes": ["The remaining notes are on the crystal's structure and ground state.", "The crystal lies 33 meV per atom above another structure of this formula, one from our own calculations in space group P2_1/c too but with its atoms arranged differently."]}, "run_times": {"this_property": ["r²SCAN single point with band energies, 6 runs (16 atoms, 36 k-points): from 18 s (bands at 247 k-points) to 31 s (bands at 320 k-points) on 16 vCPUs (Intel Xeon), summing to 2.5 min.", "r²SCAN single point with band energies (16 atoms, 36 k-points, bands at 1 k-point): 8 s on 4 vCPUs (Intel Xeon).", "BoltzTraP2, band interpolation and Boltzmann transport (16 atoms, 6 bands, 799 irreducible k-points): 30 s on 4 vCPUs (AMD EPYC).", "Together these used 43 vCPU-minutes."]}}